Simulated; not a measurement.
{"material": "Fd-3m ZnGa₂O₄(100) on Cmme Pb₂OClF(010)", "family": "junctions of semiconductors and insulators", "design": {"substrate": "Pb2OClF", "film": "ZnGa2O4", "fit": 1}, "method": "One abrupt interface between two stoichiometric slabs in vacuum, at 0 K, with the film strained to the substrate. Indices are on the axes of each space group's standard setting. Each crystal was relaxed beforehand in r²SCAN+rVV10 in VASP. The learned potential PET-MAD ranked its faces and endings, and with D3 chose the arrangement, and but for magnetic metals and some other magnets set the film's thinning and inner displacements and each slab's far face, which DFT holds as they are. r²SCAN+rVV10 in our DFT code (PAW, 480 eV, dipole correction) relaxed up to 6 Å on each side of the interface, and the same atoms of each slab alone, for up to three pairs of endings. The values are those of the pair with the highest work of separation less the cost of its two cuts, which is the potential's less what the bare slabs gain in DFT. Band edges are those of the unstrained bulk crystals in HSE06, plus any spin–orbit shift from r²SCAN in VASP, lined up by the atoms' potentials in each slab's middle, and followed to the interface along any field there.", "check_against_measurements": {"summary": "The valence offsets were compared with published measurements on 103 pairs, whatever face was measured, and the conduction offsets on 40, many of them derived from measured gaps. They were 0.91 and 0.93 eV off (root mean square). Half of the valence offsets were within 0.38 eV, but 19 missed by over 1 eV, and the worst by 3.9 eV. Sorted afterwards, those with a face that is said to be made neutral by a partly filled plane, or with a warning of a field, did no better than predicting no change, and those with a gap of over 6 eV were about 1.2 eV off. The work and the dipole are unchecked. About a fifth of the library was added after this comparison: most of its magnets, ordered alloys and semimetals, every crystal of over 24 atoms, and those with Pr, Nd or a noble gas.", "properties": {"valence offset": {"bar": "missed, with a mean error in a change of 0.92 eV, against a bar of 0.35 and 1.76 for predicting no change", "least_change_taken_as_resolved": "0.95 eV"}, "conduction offset": {"bar": "missed, with a mean error in a change of 0.70 eV, against a bar of 0.35 and 1.42 for predicting no change", "least_change_taken_as_resolved": "0.95 eV"}}}, "known_limit": "Our DFT code often warns that a k-mesh, which is shifted off Γ, lacks the crystal's symmetry. For 107 bulk crystals with that warning, the HSE06 gaps were within 0.1 eV of VASP's. Its effect on the slabs is untested.", "warnings": ["Nothing tests how far the two crystals would react in time, or whether this interface could be grown. Other faces, endings or oxygen contents can give very different values."], "caution": "Some of these results are doubtful; see the notes after them.", "substrate": {"formula": "Pb2OClF", "space_group": "Cmme", "lattice_lengths_A": [5.727, 12.467, 5.735], "face": "(010)", "cells_in_the_ending": 1, "outer_planes_before_relaxing": "Cl, Pb₂ at 1.8 Å (the cut goes through a plane of Cl₂, and leaves it partly filled, with Cl)", "on_the_relaxed_bare_face": "each element's outermost atom lies at a depth of 0.0 Å for Cl, 1.4 Å for Pb, 2.7 Å for O and 2.7 Å for F", "hse06_gap_eV": 3.34, "r2scan_rvv10_gap_without_spin_orbit_coupling_eV": 2.87, "spin_orbit_coupling_included": true, "bare_ionisation_energy_eV": 7.21, "bare_electron_affinity_eV": 3.87}, "film": {"formula": "ZnGa2O4", "space_group": "Fd-3m", "lattice_lengths_A": [8.322, 8.322, 8.322], "face": "(100)", "cells_in_the_ending": 1, "outer_planes_before_relaxing": "GaO₂, Zn at 1.1 Å, Ga₂O₄ at 2.2 Å (the cut goes through a plane of Ga₂O₄, and leaves it partly filled, with GaO₂)", "on_the_relaxed_bare_face": "each element's outermost atom lies at a depth of 0.0 Å for O, 0.6 Å for Ga and 1.3 Å for Zn", "note": "The lattice lengths are the unstrained crystal's, and the bare levels the strained film's.", "hse06_gap_eV": 4.42, "r2scan_rvv10_gap_without_spin_orbit_coupling_eV": 3.2, "spin_orbit_coupling_included": true, "bare_ionisation_energy_eV": 9.1, "bare_electron_affinity_eV": 4.68}, "fit": "1 cell of ZnGa₂O₄(100) on 1 of Pb₂OClF(010), with [01-1] along [100], in 32.8 Å² and 93 atoms; the film is strained by −2.5% and −2.7% in the plane and +3.2% along its normal", "values": {"valence_offset_eV": -2.29, "conduction_offset_eV": -1.21, "work_of_separation_J_per_m2": 0.98, "shortest_distance_across_A": 2.36, "interface_dipole_eV": -0.41, "alignment": "staggered (type II), with the lower conduction edge in ZnGa₂O₄ and the higher valence edge in Pb₂OClF"}, "standard_errors": {"valence_offset_eV": 0.54, "conduction_offset_eV": 0.54, "interface_dipole_eV": 0.54, "shortest_distance_across_A": 0.01}, "definitions": {"valence_offset_eV": "The film's valence edge less the substrate's.", "conduction_offset_eV": "The film's conduction edge less the substrate's.", "work_of_separation_J_per_m2": "The energy to part the interface into two relaxed slabs, with the film still strained.", "shortest_distance_across_A": "The shortest distance between an atom of the substrate and one of the film.", "interface_dipole_eV": "How far joining raises the film's levels against the substrate's, from where a common vacuum level puts them.", "standard_errors": "Rough allowances for tied endings, a field in a slab, charge in r²SCAN's bands or a semimetal's gap on the k-mesh. They aren't statistical, and leave out the method's own error."}, "search": ["the learned potential PET-MAD, with D3's dispersion, relaxed 32 placings of 2 pairs of endings, and has a work of separation of 1.01 J/m² for this one", "Pb₂OClF ends, before relaxing and in one cell of its face, in Cl, Pb₂ at 1.8 Å (the cut goes through a plane of Cl₂, and leaves it partly filled, with Cl)", "ZnGa₂O₄ ends, before relaxing and in one cell of its face, in GaO₂, Zn at 1.1 Å, Ga₂O₄ at 2.2 Å (the cut goes through a plane of Ga₂O₄, and leaves it partly filled, with GaO₂)"], "other_endings": ["in the same DFT with ZnGa₂O₄ ending in another arrangement of the same planes, which ranks 0.03 J/m² behind: valence offset −1.21 eV, conduction offset −0.13 eV, dipole +0.68 eV and work of separation 0.97 J/m², with a bare ionisation energy of 9.09 eV for ZnGa₂O₄ and Ga–Cl nearest across (its joined cell's furthest atom, of O, moved 0.70 Å; less sure, for a rearranged bare slab)", "another pair of endings ties with the first, in this ranking or in the potential's alone, so its values could have come first"], "bonding": "shortest distance across 2.36 Å (Ga–Cl, the film's atom first); contacts within 1.17 times their covalent radii and 0.7 Å of both atoms' shortest: Ga–Cl 6.1 per nm² at 2.36–2.39 Å", "structure": {"cell_A": [[5.727, 0.0, 0.0], [0.0, 5.735, 0.0], [0.0, 0.0, 51.84]], "symbols": "Cl Pb Pb O O F F Pb Pb Cl Cl Pb Pb O O F F Pb Pb Cl Cl Pb Pb O O F F Pb Pb Cl O O Ga Zn O O Ga Ga O O Zn O O Ga Ga O O Zn O O Ga Ga O O Zn O O Ga Ga O O Zn O O Ga Ga O O Zn O O Ga Ga O O Zn O O Ga Ga O O Zn O O Ga Ga O O Zn Ga O O", "substrate_atoms": 30, "positions_from_the_learned_potential_A": [[0.0, 4.5, 6.55], [2.86, 4.42, 8.02], [5.73, 1.21, 7.97], [1.45, 0.04, 9.31], [4.27, 0.05, 9.31], [1.48, 2.91, 9.33], [4.25, 2.91, 9.33], [2.86, 1.3, 10.64], [5.72, 4.5, 10.59], [2.86, 4.46, 12.47], [0.0, 1.28, 12.47], [0.0, 4.46, 14.28], [2.86, 1.27, 14.28], [4.29, 0.0, 15.58], [1.43, 0.0, 15.58], [4.29, 2.87, 15.58], [1.43, 2.87, 15.58], [0.0, 1.27, 16.89], [2.86, 4.46, 16.89], [0.0, 4.46, 18.7], [2.86, 1.28, 18.7], [2.9, 4.45, 20.61], [5.69, 1.27, 20.61], [1.44, 0.01, 21.83], [4.28, 0.01, 21.99], [1.49, 2.82, 21.75], [4.28, 2.84, 21.93], [2.8, 1.24, 23.19], [0.1, 4.48, 23.29], [4.47, 2.71, 25.4], [0.44, 1.34, 45.29], [1.92, 4.35, 44.77], [1.17, 2.76, 44.69], [0.5, 5.7, 44.01], [4.42, 2.81, 43.04], [1.82, 2.63, 42.87], [3.27, 1.37, 42.65], [3.08, 4.21, 43.03], [1.9, 5.69, 42.6], [4.5, 5.61, 42.89], [0.18, 2.69, 41.74], [3.21, 4.25, 40.84], [3.26, 1.17, 40.74], [4.64, 5.52, 40.68], [1.78, 5.57, 40.66], [0.32, 1.15, 40.55], [0.34, 4.23, 40.56], [3.2, 2.76, 39.6], [1.66, 5.55, 38.66], [4.73, 5.56, 38.66], [0.33, 4.12, 38.54], [0.33, 1.26, 38.53], [4.73, 2.69, 38.41], [1.66, 2.69, 38.4], [3.2, 5.56, 37.46], [0.33, 1.36, 36.52], [0.34, 4.02, 36.52], [1.77, 2.69, 36.39], [4.63, 2.69, 36.39], [3.2, 4.02, 36.26], [3.19, 1.36, 36.26], [0.33, 5.56, 35.31], [4.52, 2.69, 34.37], [1.87, 2.69, 34.37], [3.2, 1.26, 34.24], [3.2, 4.13, 34.24], [1.87, 5.56, 34.11], [4.53, 5.55, 34.11], [0.33, 2.69, 33.16], [3.19, 4.23, 32.22], [3.2, 1.15, 32.22], [4.63, 5.56, 32.09], [1.77, 5.56, 32.09], [0.34, 1.15, 31.96], [0.33, 4.23, 31.96], [3.24, 2.69, 31.05], [1.65, 5.56, 30.07], [4.74, 5.56, 30.07], [0.32, 4.13, 29.95], [0.34, 1.26, 29.96], [4.75, 2.69, 29.79], [1.67, 2.7, 29.88], [3.19, 5.63, 28.91], [0.4, 1.35, 27.89], [0.39, 3.98, 27.87], [1.84, 2.69, 27.96], [4.66, 2.63, 27.78], [3.22, 4.07, 27.65], [3.19, 1.43, 27.74], [0.51, 5.57, 26.57], [3.42, 4.79, 25.87], [1.82, 5.18, 25.21], [4.82, 5.69, 25.27]], "relaxed_positions_A": [[0.0, 4.5, 6.55], [2.86, 4.42, 8.02], [5.73, 1.21, 7.97], [1.45, 0.04, 9.31], [4.27, 0.05, 9.31], [1.48, 2.91, 9.33], [4.25, 2.91, 9.33], [2.86, 1.3, 10.64], [5.72, 4.5, 10.59], [2.86, 4.46, 12.47], [0.0, 1.28, 12.47], [0.0, 4.46, 14.28], [2.86, 1.27, 14.28], [4.29, 0.0, 15.58], [1.43, 0.0, 15.58], [4.29, 2.87, 15.58], [1.43, 2.87, 15.58], [0.0, 1.27, 16.89], [2.86, 4.46, 16.89], [0.0, 4.46, 18.7], [2.86, 1.28, 18.7], [2.9, 4.47, 20.54], [5.7, 1.29, 20.54], [1.44, 0.03, 21.79], [4.28, 0.03, 21.92], [1.48, 2.84, 21.73], [4.26, 2.85, 21.89], [2.82, 1.26, 23.12], [0.09, 4.5, 23.19], [4.53, 2.71, 25.37], [0.43, 1.31, 45.25], [1.91, 4.33, 44.73], [1.16, 2.74, 44.65], [0.49, 5.68, 43.97], [4.41, 2.79, 43.0], [1.82, 2.61, 42.83], [3.26, 1.35, 42.61], [3.08, 4.19, 42.99], [1.89, 5.67, 42.56], [4.5, 5.59, 42.85], [0.18, 2.67, 41.7], [3.2, 4.23, 40.8], [3.26, 1.15, 40.7], [4.63, 5.5, 40.64], [1.78, 5.55, 40.62], [0.31, 1.13, 40.51], [0.33, 4.21, 40.52], [3.19, 2.74, 39.56], [1.66, 5.53, 38.62], [4.73, 5.54, 38.62], [0.33, 4.1, 38.49], [0.33, 1.24, 38.49], [4.73, 2.67, 38.36], [1.66, 2.67, 38.36], [3.19, 5.54, 37.42], [0.32, 1.34, 36.48], [0.33, 4.0, 36.48], [1.76, 2.67, 36.35], [4.62, 2.67, 36.35], [3.2, 4.0, 36.22], [3.19, 1.34, 36.22], [0.33, 5.54, 35.27], [4.52, 2.67, 34.33], [1.86, 2.67, 34.33], [3.19, 1.24, 34.2], [3.19, 4.1, 34.2], [1.86, 5.54, 34.07], [4.52, 5.53, 34.07], [0.33, 2.67, 33.12], [3.19, 4.21, 32.18], [3.2, 1.13, 32.18], [4.62, 5.54, 32.05], [1.76, 5.54, 32.05], [0.33, 1.13, 31.92], [0.32, 4.21, 31.92], [3.23, 2.67, 31.0], [1.65, 5.54, 30.05], [4.73, 5.54, 30.04], [0.32, 4.11, 29.89], [0.33, 1.23, 29.91], [4.75, 2.67, 29.76], [1.66, 2.68, 29.84], [3.19, 5.61, 28.86], [0.4, 1.33, 27.86], [0.39, 3.96, 27.86], [1.84, 2.67, 27.92], [4.65, 2.6, 27.73], [3.23, 4.05, 27.62], [3.18, 1.41, 27.7], [0.5, 5.55, 26.53], [3.41, 4.77, 25.83], [1.8, 5.08, 25.19], [4.8, 5.69, 25.26]], "largest_force_eV_per_A": 0.066}, "notes_on_the_results": {"warnings": ["Pb₂OClF's bare levels, and so the dipole, are those of its partly filled plane, and may be far from a real surface's. So may the line-up, where the crystals hardly bond.", "ZnGa₂O₄'s bare levels, and so the dipole, are those of its partly filled plane, and may be far from a real surface's. So may the line-up, where the crystals hardly bond.", "The joined cell has rearranged, moving an atom of Cl in Pb₂OClF by 1.9 Å, and another search could end elsewhere.", "Alone, the slab of ZnGa₂O₄ has rearranged, moving an atom of O by 1.7 Å. Its bare levels are that slab's, and the work is measured against it."]}, "run_times": ["structure search with the learned potential PET-MAD and D3 (93 atoms): 330 s on 16 vCPUs (AMD EPYC).", "r²SCAN+rVV10 potentials and edges of a bulk crystal in our DFT code, 2 runs (10 to 14 atoms): 4 to 8 s each on 16 vCPUs (AMD EPYC).", "HSE06 band edges of a bulk crystal in our DFT code, 2 runs (10 to 14 atoms): 8 to 18 s each on 16 vCPUs (AMD EPYC, Intel Xeon).", "r²SCAN+rVV10 relaxation of a slab in our DFT code, 5 runs (30 to 93 atoms): 55 to 398 s each on 16 vCPUs (AMD EPYC).", "r²SCAN+rVV10 single point of a slab in our DFT code, 5 runs (30 to 93 atoms): 20 to 95 s each on 16 vCPUs (AMD EPYC)."]}